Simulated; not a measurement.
{"formula": "Cs2Hg2NpSe5", "space_group": "P2/c", "property": "orbital make-up of the electronic states", "method": {"name": "r²SCAN+rVV10, with Löwdin's projections of the states", "program": "our DFT code", "known_error": "In our tests on 61 crystals, our DFT code and VASP agreed within 0.05 eV on a centre and 1 point on a share nine times in ten, but another choice of orbitals often changes a share by 10 to 60% of itself, and typically moves a centre by 0.1 eV, or by 0.3 for an early metal's d and 0.7 for a metal's p."}, "notes": ["Our DFT code projects the states on free atoms' orbitals, made orthogonal by Löwdin's method, and our own script averages over energy, so counts and shares are approximate.", "A shell's centre is the mean energy of the middle 80% of its filled states, over all its element's atoms, and its marks are the means around their 10% and 90% points. Its count includes its share of the bonds, so a formally empty shell has one too.", "Energies are from the valence-band top, and states are counted down to −12 eV, or −17 for Cs 5p, Hg 5d, Np 6d and Se 4p. A shell may have gaps between its marks, so its centre is a mean and needn't be a level. Weight in a distant band can pull a mark far out, and the centre too.", "In reality the 5f states of Np are much changed by spin–orbit coupling and by correlation, which are left out, so their figures are only a rough guide.", "The shares of the highest filled and the lowest empty state are means over any states that are degenerate with them. Those within 0.3 eV can differ, since a flatter band nearby can outweigh that state.", "The rest of the states lies in shells that aren't named, such as most elements' outer s, or in no orbital, as between the atoms. Most metals' empty p shells aren't projected on, so their neighbours' counts and shares take in part of that weight.", "The empty d shell of Cs isn't projected on, so the other atoms' shares take in part of that weight.", "The d shell of Np is wide enough to take in part of the neighbours' states, so its weight in the filled states can be too high.", "These states are calculated without spin–orbit coupling, which would split Cs 5p, Hg 5d and Se 4p.", "The remaining notes are on the crystal's structure and ground state.", "A partly filled 5f shell has several states in r²SCAN, and a calculation can end in one that is up to 0.1 eV per atom above the lowest, with another gap and another ranking of the magnetic orders.", "The ground state's moments on neptunium are the spins alone, without the orbital moments that spin–orbit coupling brings. The real moments on neptunium, and their order, may be quite different, or they may vanish.", "r²SCAN puts the filled 5f levels of neptunium too high and the empty ones too low, so the real gap may be much wider than r²SCAN's.", "r²SCAN+rVV10 can choose the wrong magnetic order, or give one to a crystal that really has none."], "structure": {"cell": {"a": 10.255, "b": 4.279, "c": 16.569, "beta": 115.33}, "sites": [["Cs", "4g", 0.2669, 0.1862, 0.0546], ["Hg", "4g", 0.3378, 0.1175, 0.8005], ["Np", "2e", 0, 0.2956, 0.25], ["Se", "2f", 0.5, 0.5779, 0.25], ["Se", "4g", 0.058, 0.2057, 0.655], ["Se", "4g", 0.2879, 0.3223, 0.3862]], "relaxed_in": "r²SCAN+rVV10", "starting_structure": "a guess, made by putting other elements into another crystal's structure, and relaxing or resizing it with learned potentials"}, "values": {"filled_shells": {"Cs 5p": {"electrons_per_atom": 6.0, "centre_eV": -8.13, "lower_mark_eV": -8.4, "upper_mark_eV": -7.8}, "Hg 5d": {"electrons_per_atom": 9.9, "centre_eV": -6.47, "lower_mark_eV": -7.0, "upper_mark_eV": -5.8}, "Np 6d": {"electrons_per_atom": 2.3, "centre_eV": null, "lower_mark_eV": null, "upper_mark_eV": -1.3}, "Np 5f": {"electrons_per_atom": 4.0, "centre_eV": -0.78, "lower_mark_eV": -1.6, "upper_mark_eV": -0.3}, "Se 4p": {"electrons_per_atom": 4.8, "centre_eV": -1.72, "lower_mark_eV": -4.2, "upper_mark_eV": -0.5}}, "shares_within_0.3_eV_of_the_valence_band_top_percent": {"Se 4p": 64, "Np 5f": 29, "Hg 5d": 3, "Np 6d": 1, "the rest": 3}, "shares_within_0.3_eV_of_the_conduction_band_bottom_percent": {"Np 5f": 83, "Se 4p": 11, "Np 6d": 2, "the rest": 3}, "shares_of_the_highest_filled_state_percent": {"Se 4p": 58, "Np 5f": 36, "Hg 5d": 3, "the rest": 3}, "shares_of_the_lowest_empty_state_percent": {"Np 5f": 91, "Se 4p": 5, "the rest": 3}}, "ground_state": {"method": "r²SCAN+rVV10", "program": "our DFT code", "energy_above_hull_meV_per_atom": 0, "magnetic_order": "antiferromagnetic"}, "notes_on_the_results": {"notes": ["Part of Np 6d lies far down, among the s bands, which pull its lower mark down to −12.1 eV, and can pull its centre too, which comes out at −3.68 eV, so neither is given as a value.", "The highest energy at which Cs 5p holds most of the states is −7.82 eV, and the next band begins 0.55 eV above that."]}, "run_times": {"this_property": ["Our DFT code, r²SCAN+rVV10 single point with density of states, with its SCF unconverged (40 atoms, 54 k-points, 156-point k-mesh for the density of states, spin-polarised): 70 min on 16 vCPUs (Intel Xeon).", "Our DFT code, r²SCAN+rVV10 single point with density of states (40 atoms, 54 k-points, 156-point k-mesh for the density of states, spin-polarised): 89 min on 32 vCPUs (Intel Xeon).", "Together these used 66 vCPU-hours."]}}